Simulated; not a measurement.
{"property": "nucleation of a metal on a surface: a small cluster", "metal": "Pt", "atoms": 3, "substrate": "monolayer 1T-HfS₂", "series": ["Pt clusters on monolayer 1T-HfS₂, by the number of atoms", "Clusters of 3 atoms on monolayer 1T-HfS₂, by the metal", "Clusters of 3 Pt atoms, by the substrate"], "slab": "It's one free-standing layer. Its cell has 48 atoms.", "method": "Plane-wave PAW DFT, with a dipole correction, a 2×2 k-mesh and 0.03 eV of Gaussian smearing, from which the energies are extrapolated to none. r²SCAN+rVV10 (cutoff 570 eV) chose the structures. PBEsol (420 eV) and rev-vdW-DF2 (420 eV) relaxed those again wherever they give a value, with no wider search. Each of these has its own lattice constant. In the DFT code each final energy had a search for lower electronic states with collinear spins, which doesn't try every magnetic order. There is no spin–orbit, zero-point or thermal term, and no vibrations were calculated. The free atom is in each method's lowest state, which needn't be the real atom's.", "search": "The learned potentials PET-MAD-S v1.6.0 and PET-OMat-S v1.0.0 (with D3) and a third one relaxed 530 random, grown and altered starts, and any that split or came within 4.3 Å of its periodic image was dropped. r²SCAN+rVV10 at 450 eV on a 1×1 k-mesh shifted off Γ began to relax 8 of their low structures, and went on with 2, of which 1 had the full settings. A potential also chose some of the relaxations' steps, but every structure here ends on DFT's own forces (at most 0.06 eV/Å, or 0.08 in the other relaxed methods).", "definitions": "On the learned potentials most of this metal's clusters break bonds of this surface, so flat and heaped ones aren't compared. The energies are of the lowest structure that was met by relaxing clusters onto the surface, and include any reaction, so the binding against free atoms is only a lower bound. A positive binding is a gain.", "known_errors": "This method missed our own marks against measurements. In r²SCAN+rVV10, dimers' binding on metals had a median error of 47% (0.09 eV; always guessing the measured median gives 34%), too strong in 6 of 14, with the right sign in 10 of 11 changes over 0.1 eV. Lone atoms' binding, nearly all on metals, had a median error of 26% (0.53 eV; always guessing the measured median gives 15%), too strong in 21 of 26, with the right sign in 48 of 62 changes over 0.1 eV. Whether the flat cluster of six is the lower gave the observed wetting in 50 of 59 pairs, and wrongly said 'wets' in 9 and 'does not wet' in 0, while guessing that metals alone are wetted gets 50. No nitride, silica or passivated face was among these. A search of twice the effort from another seed, on 5 random pairs of this sort, ended over 0.1 eV lower for 3 of 10 structures and as much higher for 1 (by at most 0.6 eV, or 4% of that one's binding against free atoms).", "doubts": ["Some of these results are doubtful; see the notes after them."], "energies_eV": {"binding per atom, against lone adatoms": {"r²SCAN+rVV10": 0.23, "PBEsol": 0.18, "rev-vdW-DF2": 0.23}, "energy per atom over the bulk metal": {"r²SCAN+rVV10": 1.25, "PBEsol": 0.88, "rev-vdW-DF2": 1.06}, "binding per atom, against free atoms": {"r²SCAN+rVV10": 4.86, "PBEsol": 5.53, "rev-vdW-DF2": 4.84}}, "agreement_on_the_sign": {"binding per atom, against lone adatoms": "all 3 methods agree"}, "structures_in_r²SCAN+rVV10": {"surface_cell_ang": [[14.53, 0.0], [7.27, 12.59]], "lowest": {"shape": "planar", "distances_between_neighbours_ang": [2.76, 2.76, 2.76], "each_atom's_nearest_in_the_slab_ang": ["S 2.33, S 2.34, Hf 2.63", "S 2.33, S 2.34, Hf 2.63", "S 2.33, S 2.34, Hf 2.63"], "heights_over_the_clean_slab's_highest_atom_but_H_ang": [0.55, 0.55, 0.55], "slab_bonds_parted": {"Hf–S": 3}, "largest_move_of_a_slab_atom_but_H_ang": 2.27, "bader_charge_e": -0.75, "atoms'_Hirshfeld_moments_muB": [0.0, 0.0, 0.0], "moment_of_the_cell_muB": 0.0, "highest_filled_and_lowest_empty_level_on_the_mesh_from_the_vacuum_eV": [-5.85, -5.01], "binding_within_the_cluster_lifted_off_and_frozen_eV": 6.05, "binding_of_that_frozen_cluster_to_the_slab_eV": 8.53, "distance_to_its_periodic_image_ang": 11.8, "atoms_from_its_middle_ang": ["Pt -0.30 -1.57 0.00", "Pt -1.21 1.04 0.00", "Pt 1.51 0.53 0.00"], "nearest_slab_atoms_ang": ["S 3.72 -0.01 -0.51", "S -1.87 -3.21 -0.51", "S -1.84 3.23 -0.51", "S 0.00 0.00 1.72", "Hf 1.81 -1.13 -2.02", "Hf -1.89 -1.00 -2.02", "Hf 0.08 2.13 -2.02", "S -3.78 -0.07 -0.54", "S 1.95 -3.23 -0.54", "S 1.83 3.31 -0.54", "Hf -3.58 2.08 -1.93", "Hf 0.00 -4.14 -1.93", "Hf 3.59 2.07 -1.93"]}}, "lone_adatom": {"binding_against_the_free_atom_eV": {"r²SCAN+rVV10": 4.63, "PBEsol": 5.35, "rev-vdW-DF2": 4.61}, "in_r²SCAN+rVV10": {"each_atom's_nearest_in_the_slab_ang": ["S 2.32, S 2.33, S 2.33"], "heights_over_the_clean_slab's_highest_atom_but_H_ang": [0.55], "largest_move_of_a_slab_atom_but_H_ang": 0.22, "bader_charge_e": -0.2, "atoms'_Hirshfeld_moments_muB": [0.0], "moment_of_the_cell_muB": 0.0, "highest_filled_and_lowest_empty_level_on_the_mesh_from_the_vacuum_eV": [-6.24, -4.99]}}, "free_atom's_unpaired_electrons": {"r²SCAN+rVV10": 2.0, "PBEsol": 2.0, "rev-vdW-DF2": 2.0, "HSE06+D3(BJ)": 2.0}, "bulk_metal_cohesive_energy_eV": {"r²SCAN+rVV10": 6.11, "PBEsol": 6.41, "rev-vdW-DF2": 5.9}, "clean_slab_in_r²SCAN+rVV10": {"band_edges_from_the_vacuum_on_a_3x3_mesh_through_Gamma_eV": [-6.71, -5.08]}, "other_runs": "Those of the lone adatom, the clean slab and the other references are in this pair's record of two atoms, and each smaller cluster's in its own.", "notes_on_the_results": {"doubts": ["On the learned potentials, bonds of the slab parted under 66% of the clusters of four that were let down on it. Such structures are many, so a lower one may well have been missed, for the lone adatom too.", "The program questioned the state or energy of the free atom in PBEsol (fractionally_occupied_shell) and the free atom in rev-vdW-DF2 (fractionally_occupied_shell)."]}, "run_times": ["relaxations with a learned potential, and not DFT, 2 runs (51 atoms): 10 s each on one shared H100.", "search for a cluster's structures on the learned potential PET-MAD-S v1.6.0 (51 atoms): 534 s on 8 vCPUs (AMD EPYC).", "search for a cluster's structures on the learned potential PET-OMat-S v1.0.0 (51 atoms): 504 s on 8 vCPUs (AMD EPYC).", "r²SCAN+rVV10 points of a first look at a cluster, in the DFT code, 5 runs (51 atoms): 111 to 428 s each on 8 vCPUs (AMD EPYC, Intel Xeon).", "r²SCAN+rVV10 points of a first look at a cluster (first steps chosen on PET-OMat-S v1.0.0, corrected to them), in the DFT code (51 atoms): 287 s on 8 vCPUs (Intel Xeon).", "r²SCAN+rVV10 points of a first look at a cluster (first steps chosen on PET-MAD-S v1.6.0, corrected to them), in the DFT code, 2 runs (51 atoms): 142 to 172 s each on 8 vCPUs (AMD EPYC, Intel Xeon).", "r²SCAN+rVV10 points that relax a cluster, in the DFT code (51 atoms): 108 s on 8 vCPUs (Intel Xeon).", "r²SCAN+rVV10 points that relax a cluster, with the search for lower states, in the DFT code (51 atoms): 805 s on 16 vCPUs (AMD EPYC 9755).", "PBEsol points that relax a cluster, with the search for lower states, in the DFT code (51 atoms): 183 s on 16 vCPUs (AMD EPYC).", "rev-vdW-DF2 points that relax a cluster, with the search for lower states, in the DFT code (51 atoms): 232 s on 16 vCPUs (AMD EPYC).", "r²SCAN+rVV10 single points of a cluster lifted off its slab, with the search for lower states, in the DFT code (3 atoms): 314 s on 8 vCPUs (AMD EPYC)."]}